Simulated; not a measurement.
{"material": "P6/mmm ScB₂(0001) on P2₁ Te₂O₅(001)", "family": "metals on semiconductors and insulators", "design": {"substrate": "Te2O5", "film": "ScB2", "fit": 1}, "method": "One abrupt interface between two stoichiometric slabs in vacuum, at 0 K, with the film strained to the substrate. Indices are on the axes of each space group's standard setting. Each crystal was relaxed beforehand in r²SCAN+rVV10 in VASP. The learned potential PET-MAD ranked its faces and endings, and with D3 chose the arrangement, and but for magnetic metals and some other magnets set the film's thinning and inner displacements and each slab's far face, which DFT holds as they are. r²SCAN+rVV10 in our DFT code (PAW, 480 eV, dipole correction) relaxed up to 6 Å on each side of the interface, and the same atoms of each slab alone, for up to three pairs of endings. The values are those of the pair with the highest work of separation less the cost of its two cuts, which is the potential's less what the bare slabs gain in DFT. Band edges are those of the unstrained bulk crystals in HSE06, plus any spin–orbit shift from r²SCAN in VASP, lined up by the atoms' potentials in each slab's middle, and followed to the interface along any field there.", "check_against_measurements": {"summary": "The barriers were compared with published measurements on 249 pairs, whatever face was measured and with a pair's two barriers related by its measured gap, and were 0.45 eV off for electrons and 0.53 for holes (root mean square), with the largest misses on wide gaps. Their differences between two substrates under one metal beat predicting none, though for electrons only narrowly without the gaps of over 5 eV, but those between two metals on one substrate didn't: they were 0.44 eV off against 0.38, though 70% of those measured at 0.2 eV or more had the right sign. The works were compared with those of 62 pairs, mostly from liquid drops on ceramics or glass and then raised by 28% (the median by which the solid metals' calculated surface energies exceed their liquids' measured surface tensions), and were 0.76 J/m² too high on average, most of all on nitrides, SiC and diamond, and their differences were worse than predicting none (1.04 against 0.54 J/m²). The dipole is unchecked. Where two metals' barriers were calculated to differ by 0.65 eV or more, the measured difference was typically a third of that, so a ranking of metals is the calculation's, and may not hold in real contacts. The 25 electron barriers that were calculated at 0.6 eV or less, with 1.5 eV or more for holes, were 0.5 eV too low on average. About a fifth of the library was added after this comparison: most of its magnets, ordered alloys and semimetals, every crystal of over 24 atoms, and those with Pr, Nd or a noble gas. Eleven electron barriers with those metals, seven of them Cr's, were then 0.77 eV off, or 0.43 without Cr on BN, which was 2.2 eV too low. Three more were stopped unfinished.", "properties": {"electron barrier": {"bar": "missed, with an error in a change of substrate of 0.63 eV, against a bar of 0.40 and 1.31 for predicting no change", "least_change_taken_as_resolved": "0.65 eV"}, "hole barrier": {"bar": "missed, with an error in a change of substrate of 0.80 eV, against a bar of 0.40 and 1.71 for predicting no change", "least_change_taken_as_resolved": "0.8 eV"}}, "failed": {"a barrier's change between two metals on one substrate": "an error of 0.44 eV, against a bar of 0.40 and 0.38 for predicting no change", "work of separation": "an error in a change of 1.04 J/m², against a bar of 0.45 and 0.54 for predicting no change"}}, "known_limit": "Against measurements of liquid metals on crystals with a gap, this method's works of separation did worse than predicting no change. They are those of ideal, clean faces, and can be many times the measured ones, above all on diamond, SiC and nitrides.", "warnings": ["Nothing tests how far the two crystals would react in time, or whether this interface could be grown. Other faces, endings or oxygen contents can give very different values."], "caution": "Some of these results are doubtful; see the notes after them.", "substrate": {"formula": "Te2O5", "space_group": "P2_1", "lattice_lengths_A": [5.371, 4.681, 7.903], "face": "(001)", "cells_in_the_ending": 1, "outer_planes_before_relaxing": "O, Te at 0.8 Å, O₂ at 2.1 Å, O₂ at 3.0 Å (the cut goes through a plane of O₂, and leaves it partly filled, with O)", "on_the_relaxed_bare_face": "each element's outermost atom lies at a depth of 0.0 Å for O and 0.8 Å for Te", "hse06_gap_eV": 3.33, "r2scan_rvv10_gap_without_spin_orbit_coupling_eV": 2.56, "spin_orbit_coupling_included": true, "bare_ionisation_energy_eV": 8.27, "bare_electron_affinity_eV": 4.94}, "film": {"formula": "ScB2", "space_group": "P6/mmm", "lattice_lengths_A": [3.143, 3.143, 3.53], "face": "(0001)", "cells_in_the_ending": 1, "outer_planes_before_relaxing": "Sc, B₂ at 1.8 Å", "on_the_relaxed_bare_face": "each element's outermost atom lies at a depth of 0.0 Å for Sc and 1.7 Å for B", "note": "The lattice lengths are the unstrained crystal's, and the bare levels the strained film's.", "bare_work_function_eV": 3.99}, "fit": "6 cells of ScB₂(0001) on 2 of Te₂O₅(001), with [1-100] along [100], in 50.3 Å² and 156 atoms; the film is strained by −0.7% and −1.4% in the plane and +0.4% along its normal", "values": {"electron_barrier_eV": 0.63, "hole_barrier_eV": 2.7, "work_of_separation_J_per_m2": 3.17, "shortest_distance_across_A": 1.95, "interface_dipole_eV": -1.58}, "standard_errors": {}, "definitions": {"electron_barrier_eV": "The substrate's conduction edge less the Fermi level.", "hole_barrier_eV": "The Fermi level less the substrate's valence edge.", "work_of_separation_J_per_m2": "The energy to part the interface into two relaxed slabs, with the film still strained.", "shortest_distance_across_A": "The shortest distance between an atom of the substrate and one of the film.", "interface_dipole_eV": "How far joining raises the film's levels against the substrate's, from where a common vacuum level puts them."}, "search": ["the learned potential PET-MAD, with D3's dispersion, relaxed 32 placings of 2 pairs of endings, and has a work of separation of 3.47 J/m² for this one", "Te₂O₅ ends, before relaxing and in one cell of its face, in O, Te at 0.8 Å, O₂ at 2.1 Å, O₂ at 3.0 Å (the cut goes through a plane of O₂, and leaves it partly filled, with O)", "ScB₂ ends, before relaxing and in one cell of its face, in Sc, B₂ at 1.8 Å"], "other_endings": ["in the same DFT with ScB₂ ending in B₂, Sc at 1.8 Å, which ranks 0.98 J/m² behind: electron barrier 0.84 eV, hole barrier 2.49 eV, dipole −0.06 eV and work of separation 2.18 J/m², with a bare work function of 5.73 eV for ScB₂ and B–O nearest across (its joined cell's furthest atom, of O, moved 2.02 Å; less sure, for a rearranged joined cell and the start of a reaction or of mixing)"], "bonding": "shortest distance across 1.95 Å (Sc–O, the film's atom first); contacts within 1.17 times their covalent radii and 0.7 Å of both atoms' shortest: Sc–O 11.9 per nm² at 1.95–2.07 Å, Sc–Te 4.0 per nm² at 2.69–2.70 Å", "structure": {"cell_A": [[0.0, 5.371, 0.0], [-9.362, 0.0, 0.0], [0.0, 0.0, 50.4]], "symbols": "O Te O O O O Te Te O O O O Te O O Te O O O O Te Te O O O O Te O O Te O O O O Te Te O O O O Te O O Te O O O O Te Te O O O O Te O O Te O O O O Te Te O O O O Te O O Te O O O O Te Te O O O O Te O B B Sc B B Sc B B Sc B B Sc B B Sc B B Sc B B Sc B B Sc B B Sc B B Sc B B Sc B B Sc B B Sc B B Sc B B Sc B B Sc B B Sc B B Sc B B Sc B B Sc B B Sc B B Sc B B Sc B B Sc", "substrate_atoms": 84, "positions_from_the_learned_potential_A": [[-2.92, 0.84, 6.86], [-4.41, 1.3, 7.74], [-3.73, 2.68, 8.97], [-4.26, 5.3, 9.13], [-1.68, 1.24, 9.94], [-1.61, 3.91, 9.98], [-2.85, 2.62, 10.66], [-0.53, 5.28, 10.8], [-3.95, 3.98, 11.47], [-4.0, 1.3, 11.5], [-1.89, 2.54, 12.32], [-1.36, 5.24, 12.5], [-2.33, 1.25, 13.68], [-0.69, 1.57, 14.51], [-3.03, 2.97, 14.61], [-4.67, 3.29, 15.45], [-3.7, 4.67, 16.63], [-4.24, 2.01, 16.81], [-1.62, 3.3, 17.61], [-1.63, 0.62, 17.65], [-2.85, 4.66, 18.28], [-0.5, 1.94, 18.47], [-3.97, 0.62, 19.1], [-3.96, 3.31, 19.14], [-1.9, 4.59, 19.94], [-1.36, 1.94, 20.12], [-2.33, 3.32, 21.3], [-0.69, 3.63, 22.14], [-3.03, 5.04, 22.24], [-4.67, 5.35, 23.07], [-3.73, 1.34, 24.35], [-4.21, 4.06, 24.44], [-1.73, 5.25, 25.35], [-1.59, 2.53, 25.33], [-2.9, 1.3, 26.04], [-0.58, 3.92, 26.15], [-3.92, 2.77, 26.83], [-4.22, 0.09, 26.81], [-2.04, 1.13, 27.75], [-1.28, 3.85, 27.95], [-2.61, 4.95, 29.06], [-0.7, 1.78, 30.26], [-7.6, 0.84, 6.86], [-9.09, 1.3, 7.74], [-8.41, 2.68, 8.97], [-8.94, 5.3, 9.13], [-6.36, 1.24, 9.94], [-6.29, 3.91, 9.98], [-7.53, 2.62, 10.66], [-5.21, 5.28, 10.8], [-8.63, 3.98, 11.47], [-8.69, 1.3, 11.5], [-6.57, 2.54, 12.32], [-6.04, 5.24, 12.5], [-7.01, 1.25, 13.68], [-5.37, 1.57, 14.51], [-7.71, 2.97, 14.61], [-9.35, 3.29, 15.45], [-8.38, 4.67, 16.63], [-8.92, 2.01, 16.81], [-6.3, 3.3, 17.61], [-6.31, 0.62, 17.65], [-7.53, 4.66, 18.28], [-5.19, 1.94, 18.47], [-8.65, 0.62, 19.1], [-8.64, 3.31, 19.14], [-6.58, 4.59, 19.94], [-6.04, 1.94, 20.12], [-7.01, 3.32, 21.3], [-5.37, 3.63, 22.14], [-7.71, 5.04, 22.24], [-9.35, 5.35, 23.07], [-8.47, 1.4, 24.31], [-8.92, 4.12, 24.52], [-6.45, 5.25, 25.26], [-6.22, 2.59, 25.23], [-7.5, 1.38, 25.9], [-5.18, 3.99, 26.07], [-8.56, 2.71, 26.8], [-8.6, 5.36, 26.98], [-6.56, 1.3, 27.64], [-6.12, 3.91, 27.85], [-7.31, 5.21, 28.61], [-5.67, 0.7, 30.17], [-0.83, 1.66, 43.54], [-2.4, 0.77, 43.54], [-0.84, 5.24, 41.9], [-0.83, 1.66, 40.09], [-2.39, 0.77, 40.09], [-0.83, 5.25, 38.33], [-0.83, 1.67, 36.55], [-2.39, 0.77, 36.55], [-0.85, 5.25, 34.79], [-0.84, 1.68, 33.1], [-2.39, 0.78, 32.97], [-0.83, 5.36, 31.24], [-3.96, 1.66, 43.54], [-5.52, 0.77, 43.54], [-3.96, 5.24, 41.9], [-3.95, 1.66, 40.09], [-5.51, 0.77, 40.09], [-3.95, 5.25, 38.33], [-3.95, 1.67, 36.55], [-5.51, 0.77, 36.55], [-3.94, 5.24, 34.78], [-3.96, 1.67, 32.97], [-5.51, 0.77, 33.1], [-4.05, 5.25, 31.26], [-2.39, 4.35, 43.54], [-3.96, 3.45, 43.54], [-2.4, 2.56, 41.9], [-2.39, 4.35, 40.09], [-3.95, 3.45, 40.09], [-2.39, 2.56, 38.33], [-2.39, 4.35, 36.55], [-3.95, 3.46, 36.55], [-2.4, 2.57, 34.78], [-2.4, 4.35, 32.98], [-3.95, 3.44, 32.97], [-2.31, 2.52, 31.16], [-7.08, 1.66, 43.54], [-8.64, 0.77, 43.54], [-7.08, 5.24, 41.9], [-7.07, 1.66, 40.09], [-8.63, 0.77, 40.09], [-7.07, 5.25, 38.33], [-7.07, 1.67, 36.55], [-8.63, 0.77, 36.55], [-7.08, 5.24, 34.8], [-7.06, 1.67, 33.04], [-8.65, 0.79, 33.04], [-7.05, 5.23, 31.44], [-5.52, 4.35, 43.54], [-7.08, 3.45, 43.54], [-5.52, 2.56, 41.9], [-5.51, 4.35, 40.09], [-7.07, 3.45, 40.09], [-5.51, 2.56, 38.33], [-5.51, 4.35, 36.55], [-7.07, 3.46, 36.55], [-5.5, 2.56, 34.8], [-5.51, 4.32, 33.02], [-7.06, 3.44, 33.05], [-5.55, 2.45, 31.22], [-8.64, 4.35, 43.54], [-0.84, 3.45, 43.54], [-8.64, 2.56, 41.9], [-8.63, 4.35, 40.09], [-0.83, 3.45, 40.09], [-8.63, 2.56, 38.33], [-8.63, 4.35, 36.55], [-0.83, 3.46, 36.55], [-8.64, 2.57, 34.8], [-8.66, 4.36, 33.03], [-0.85, 3.46, 32.99], [-8.65, 2.57, 31.3]], "relaxed_positions_A": [[-2.92, 0.84, 6.86], [-4.41, 1.3, 7.74], [-3.73, 2.68, 8.97], [-4.26, 5.3, 9.13], [-1.68, 1.24, 9.94], [-1.61, 3.91, 9.98], [-2.85, 2.62, 10.66], [-0.53, 5.28, 10.8], [-3.95, 3.98, 11.47], [-4.0, 1.3, 11.5], [-1.89, 2.54, 12.32], [-1.36, 5.24, 12.5], [-2.33, 1.25, 13.68], [-0.69, 1.57, 14.51], [-3.03, 2.97, 14.61], [-4.67, 3.29, 15.45], [-3.7, 4.67, 16.63], [-4.24, 2.01, 16.81], [-1.62, 3.3, 17.61], [-1.63, 0.62, 17.65], [-2.85, 4.66, 18.28], [-0.5, 1.94, 18.47], [-3.97, 0.62, 19.1], [-3.96, 3.31, 19.14], [-1.9, 4.59, 19.94], [-1.36, 1.94, 20.12], [-2.33, 3.32, 21.3], [-0.69, 3.63, 22.14], [-3.03, 5.04, 22.24], [-4.67, 5.35, 23.07], [-3.59, 1.31, 24.39], [-4.3, 4.06, 24.42], [-1.44, 5.6, 25.48], [-2.02, 3.05, 25.49], [-2.93, 1.41, 26.16], [-0.58, 4.04, 26.14], [-4.45, 2.55, 26.74], [-3.96, -0.12, 26.87], [-2.14, 1.53, 27.77], [-0.38, 4.31, 28.07], [-3.1, 3.99, 29.42], [-0.82, 1.5, 30.48], [-7.6, 0.84, 6.86], [-9.09, 1.3, 7.74], [-8.41, 2.68, 8.97], [-8.94, 5.3, 9.13], [-6.36, 1.24, 9.94], [-6.29, 3.91, 9.98], [-7.53, 2.62, 10.66], [-5.21, 5.28, 10.8], [-8.63, 3.98, 11.47], [-8.69, 1.3, 11.5], [-6.57, 2.54, 12.32], [-6.04, 5.24, 12.5], [-7.01, 1.25, 13.68], [-5.37, 1.57, 14.51], [-7.71, 2.97, 14.61], [-9.35, 3.29, 15.45], [-8.38, 4.67, 16.63], [-8.92, 2.01, 16.81], [-6.3, 3.3, 17.61], [-6.31, 0.62, 17.65], [-7.53, 4.66, 18.28], [-5.19, 1.94, 18.47], [-8.65, 0.62, 19.1], [-8.64, 3.31, 19.14], [-6.58, 4.59, 19.94], [-6.04, 1.94, 20.12], [-7.01, 3.32, 21.3], [-5.37, 3.63, 22.14], [-7.71, 5.04, 22.24], [-9.35, 5.35, 23.07], [-8.28, 1.38, 24.11], [-9.08, 4.03, 24.42], [-6.08, 5.67, 25.21], [-6.58, 3.08, 25.17], [-7.46, 1.54, 25.76], [-5.24, 4.12, 26.09], [-8.91, 2.48, 26.54], [-8.31, 5.23, 26.42], [-6.84, 1.4, 27.58], [-6.34, 4.09, 27.76], [-7.82, 5.17, 28.36], [-5.78, 0.7, 30.47], [-0.98, 1.57, 43.76], [-2.54, 0.67, 43.76], [-0.98, 5.15, 42.11], [-0.98, 1.57, 40.3], [-2.54, 0.67, 40.3], [-0.98, 5.15, 38.54], [-0.98, 1.57, 36.77], [-2.54, 0.68, 36.77], [-0.98, 5.14, 35.0], [-0.97, 1.56, 33.33], [-2.53, 0.65, 33.21], [-1.05, 5.15, 31.4], [-4.1, 1.57, 43.76], [-5.66, 0.67, 43.76], [-4.1, 5.15, 42.11], [-4.1, 1.57, 40.3], [-5.66, 0.67, 40.3], [-4.1, 5.15, 38.54], [-4.1, 1.57, 36.77], [-5.66, 0.68, 36.77], [-4.1, 5.15, 35.0], [-4.11, 1.59, 33.2], [-5.67, 0.69, 33.33], [-4.22, 5.21, 31.53], [-2.54, 4.25, 43.76], [-4.1, 3.35, 43.76], [-2.54, 2.46, 42.11], [-2.54, 4.25, 40.3], [-4.1, 3.36, 40.3], [-2.54, 2.47, 38.54], [-2.54, 4.26, 36.77], [-4.1, 3.36, 36.77], [-2.54, 2.46, 35.0], [-2.55, 4.24, 33.25], [-4.09, 3.36, 33.24], [-2.41, 2.36, 31.47], [-7.22, 1.57, 43.76], [-8.78, 0.67, 43.76], [-7.22, 5.15, 42.11], [-7.22, 1.57, 40.3], [-8.78, 0.67, 40.3], [-7.22, 5.15, 38.54], [-7.22, 1.57, 36.77], [-8.78, 0.68, 36.77], [-7.22, 5.15, 35.0], [-7.22, 1.58, 33.22], [-8.79, 0.68, 33.23], [-7.18, 5.18, 31.54], [-5.66, 4.25, 43.76], [-7.22, 3.35, 43.76], [-5.66, 2.46, 42.11], [-5.66, 4.25, 40.3], [-7.22, 3.36, 40.3], [-5.66, 2.47, 38.54], [-5.66, 4.26, 36.77], [-7.22, 3.36, 36.77], [-5.66, 2.48, 35.0], [-5.66, 4.25, 33.21], [-7.22, 3.35, 33.22], [-5.62, 2.45, 31.37], [-8.78, 4.25, 43.76], [-0.98, 3.35, 43.76], [-8.78, 2.46, 42.11], [-8.78, 4.25, 40.3], [-0.98, 3.36, 40.3], [-8.78, 2.47, 38.54], [-8.78, 4.26, 36.77], [-0.98, 3.36, 36.77], [-8.78, 2.47, 34.99], [-8.79, 4.26, 33.21], [-0.98, 3.35, 33.21], [-8.81, 2.45, 31.48]], "largest_force_eV_per_A": 0.031}, "notes_on_the_results": {"warnings": ["Te₂O₅'s bare levels, and so the dipole, are those of its partly filled plane, and may be far from a real surface's. So may the line-up, where the crystals hardly bond.", "The joined cell has rearranged, moving an atom of Te in Te₂O₅ by 1.7 Å, and another search could end elsewhere.", "The crystals have begun to react or mix, and the values include that. These atoms have lost at least half of their shortest bonds to their own crystal, and are bonded to the other: 1 Te of Te₂O₅ (from O to Sc) and 2 O of Te₂O₅ (from Te to Sc)."]}, "run_times": ["structure search with the learned potential PET-MAD and D3 (156 atoms): 568 s on 16 vCPUs (AMD EPYC).", "r²SCAN+rVV10 potentials and edges of a bulk crystal in our DFT code (14 atoms): 13 s on 16 vCPUs (AMD EPYC).", "HSE06 band edges of a bulk crystal in our DFT code (14 atoms): 17 s on 16 vCPUs (AMD EPYC).", "r²SCAN+rVV10 relaxation of a slab in our DFT code, 5 runs (72 to 156 atoms): 34 to 993 s each on 16 vCPUs (AMD EPYC, Intel Xeon).", "r²SCAN+rVV10 single point of a slab in our DFT code, 5 runs (72 to 156 atoms): 66 to 520 s each on 16 vCPUs (AMD EPYC, Intel Xeon)."]}